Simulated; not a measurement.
{"series": "added S (1/8 for each (1×1) cell), on bare (100) faces of the class: metallic nitride", "what_changes": "the material, and with it the slab's cell and thickness", "about": "These values are gathered from the members' own records, and the series may have further members that aren't given here. A pair of members is compared in the methods that have both. The methods disagree on it if two put it in opposite orders, each by more than any stated margin, and it's otherwise too close to tell if one is within that margin. Signs are counted likewise. A percentage is null where the mean size is within the margin. Agreement between methods doesn't show that they're right.", "quantities": [{"quantity": "the mean energy of 1/2 S₂(g) → S(surface), in eV", "methods_and_checks": ["r²SCAN+rVV10, on the lowest structures that a search on learned potentials and DFT's relaxations found. A mean or a change counts from the starting surface. RPBE and rev-vdW-DF2 are single points on the r²SCAN+rVV10 structures and lattice, and of those only rev-vdW-DF2 has dispersion. The cell keeps the untreated lattice, so a modified layer can be strained. Energies have no zero-point, thermal or spin–orbit terms, and none is a barrier. These values haven't been checked against measurements."], "members": [{"member": "bare HfN(100), at 1.2 per nm²", "note": "The added atoms lie on the surface, and break none of its back bonds.", "r²SCAN+rVV10": -3.07, "RPBE": -2.39, "rev-vdW-DF2": -2.65}, {"member": "bare NbN(100), at 1.3 per nm²", "note": "Back bonds broken in the cell: 1. Added atoms that lie beneath a neighbour: 0.", "r²SCAN+rVV10": -1.95, "RPBE": -1.49, "rev-vdW-DF2": -1.72}, {"member": "bare TiN(100), at 1.4 per nm²", "note": "Back bonds broken in the cell: 1. Added atoms that lie beneath a neighbour: 0.", "r²SCAN+rVV10": -1.77, "RPBE": -1.31, "rev-vdW-DF2": -1.5}, {"member": "bare ZrN(100), at 1.2 per nm²", "note": "The added atoms lie on the surface, and break none of its back bonds.", "r²SCAN+rVV10": -2.66, "RPBE": -1.96, "rev-vdW-DF2": -2.29}], "agreement": {"margin": 0.03, "all methods": {"on_each_member's_sign": {"agree": 4, "disagree": 0}, "on_each_pair's_order": {"agree": 6, "disagree": 0}}, "RPBE against r²SCAN+rVV10": {"on_each_member's_sign": {"agree": 4, "disagree": 0}, "on_each_pair's_order": {"agree": 6, "disagree": 0}, "mean_difference": 0.575, "mean_absolute_difference_as_percent_of_the_mean_size": 24.3, "mean_absolute_difference_in_changes_between_members_as_percent_of_their_mean_size": 20.4}, "rev-vdW-DF2 against r²SCAN+rVV10": {"on_each_member's_sign": {"agree": 4, "disagree": 0}, "on_each_pair's_order": {"agree": 6, "disagree": 0}, "mean_difference": 0.323, "mean_absolute_difference_as_percent_of_the_mean_size": 13.7, "mean_absolute_difference_in_changes_between_members_as_percent_of_their_mean_size": 14.5}}}, {"quantity": "the change of the work function, in eV", "methods_and_checks": [{"for": ["bare HfN(100), at 1.2 per nm²", "bare ZrN(100), at 1.2 per nm²"], "about": "r²SCAN+rVV10, on the lowest structures that a search on learned potentials and DFT's relaxations found. A mean or a change counts from the starting surface. RPBE and rev-vdW-DF2 are single points on the r²SCAN+rVV10 structures and lattice, and of those only rev-vdW-DF2 has dispersion. The cell keeps the untreated lattice, so a modified layer can be strained. Energies have no zero-point, thermal or spin–orbit terms, and none is a barrier. These values haven't been checked against measurements."}, {"for": ["bare NbN(100), at 1.3 per nm²", "bare TiN(100), at 1.4 per nm²"], "about": "r²SCAN+rVV10, on the lowest structures that a search on learned potentials and DFT's relaxations found. A mean or a change counts from the starting surface. RPBE and rev-vdW-DF2 are single points on the r²SCAN+rVV10 structures and lattice, and of those only rev-vdW-DF2 has dispersion. The cell keeps the untreated lattice, so a modified layer can be strained. Energies have no zero-point, thermal or spin–orbit terms, and none is a barrier. These values haven't been checked against measurements. A rebuilt layer's shift of levels depends on the structure that its search ended in, which all the methods share. In 76 such layers a second search moved it by a mean 22% (0.24 eV) in r²SCAN+rVV10, and by up to 2 eV, with a change of sign. It moved 78 plain overlayers' shifts by a mean 4%, and seven of those by 0.05 to 0.5 eV."}], "members": [{"member": "bare HfN(100), at 1.2 per nm²", "r²SCAN+rVV10": 1.21, "RPBE": 1.27, "rev-vdW-DF2": 1.13}, {"member": "bare NbN(100), at 1.3 per nm²", "r²SCAN+rVV10": 1.0, "RPBE": 1.01, "rev-vdW-DF2": 0.87}, {"member": "bare TiN(100), at 1.4 per nm²", "r²SCAN+rVV10": 1.86, "RPBE": 1.84, "rev-vdW-DF2": 1.66}, {"member": "bare ZrN(100), at 1.2 per nm²", "r²SCAN+rVV10": 1.4, "RPBE": 1.42, "rev-vdW-DF2": 1.25}], "agreement": {"margin": 0.03, "all methods": {"on_each_member's_sign": {"agree": 4, "disagree": 0}, "on_each_pair's_order": {"agree": 6, "disagree": 0}}, "RPBE against r²SCAN+rVV10": {"on_each_member's_sign": {"agree": 4, "disagree": 0}, "on_each_pair's_order": {"agree": 6, "disagree": 0}, "mean_difference": 0.0175, "mean_absolute_difference_as_percent_of_the_mean_size": 2.0, "mean_absolute_difference_in_changes_between_members_as_percent_of_their_mean_size": 9.0}, "rev-vdW-DF2 against r²SCAN+rVV10": {"on_each_member's_sign": {"agree": 4, "disagree": 0}, "on_each_pair's_order": {"agree": 6, "disagree": 0}, "mean_difference": -0.14, "mean_absolute_difference_as_percent_of_the_mean_size": 10.2, "mean_absolute_difference_in_changes_between_members_as_percent_of_their_mean_size": 13.7}}}]}